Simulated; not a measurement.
{"property": "ideal tensile strength", "host": "Ge", "host_structure": "diamond-cubic", "load": "tension along [1 1 1]", "guest": "O on 1 of 16 Ge sites", "cell": "Ge15O", "series": ["The ideal strength of diamond-cubic Ge in tension along [1 1 1], with a guest on 1 of 16 Ge sites", "The ideal strength of diamond-cubic Ge in tension along [1 1 1], by its share of O on Ge sites"], "definition": "The crystal is stretched along [1 1 1], which is z, with its atoms and the other five stresses relaxed. The x axis is along [0 1 -1]. The guests form an ordered, neutral superlattice, whether or not so much would dissolve. Its planes of guests can set the peak, so a random solution's strength may be quite different. The ideal strength is the first peak of the true stress against the engineering strain, along a path that keeps the cell's periodicity and the symmetry that the load leaves. It is an upper bound for a crystal with no defects, and real ones usually fail far below it.", "method": "r²SCAN, PBEsol and RPBE each relaxed the crystal and followed its own path, in VASP 6.6.1 (a patched build), in a cell of 16 atoms with 216 k-points and Gaussian smearing of 0.1 eV. All values are from plane waves to 600 eV and the PAW datasets Ge_d_GW and O_GW_new. Stresses were corrected for the basis's Pulay stress. An optimiser of ours relaxed whatever the load's symmetry leaves free, until what was left should change the stress by about 1% or 0.02 GPa, though a point, even the peak, can be some 6% high where the crystal is about to give way. The highest point was then nudged, within that symmetry, and relaxed again more tightly. A fall of under 2% or 0.1 GPa isn't counted as a peak. The peak is the highest calculated point, so its strain can be off by half a step, and its stress can be about 2% low. HSE06 is a single point at r²SCAN's peak, on 8 k-points. Its stress is the slope of its energy along that path, with r²SCAN's change to the finer mesh added, so it only estimates its own peak. The runs had no spin, and at the highest stress a start from parallel moments found no lower state. With no load, the cell was also relaxed from a shake, which lowered it by 0.49 eV and was kept. It was then relaxed with each unlike bond of the guest pulled open by 1 Å, and with two open, which found nothing over 0.01 eV lower. The pure host's path, on its own usual k-mesh, was tested near its highest stress, and further back if it was unstable there. The test took the phonons by finite displacements (Phonopy), at the 16 wavevectors of a supercell of 32 atoms with 54 k-points, and long waves in every direction from the elastic constants under that stress. It misses instabilities at other wavevectors, and any that has healed by that strain. Wavevectors are in the conventional cell's reciprocal vectors. Gaps are those on the k-mesh. There is no spin–orbit coupling, zero-point motion or temperature.", "known_errors": "Values of this sort haven't been checked against measurements. In a sample of cases, a finer k-mesh with less smearing moved most peaks by under 1%, but several metals' by up to 7%. Where a curve pauses, the mesh can also decide whether that pause counts as the first peak, and so change the value severalfold. Single points in a second code, our DFT code, on the same structures gave most peak stresses within 2%, and all over 1 GPa within 6%. Where PBEsol's peak was estimated in the same way as HSE06's, as a test, it missed that functional's own by 1% at the median, but by over 10% in a few cases. ", "doubts": ["Some of these results are doubtful; see the notes after them."], "peak_stress_GPa": {"r2SCAN": 11.4, "PBEsol": 10.3, "RPBE": 8.3, "HSE06": 11.7}, "agreement": "The methods span 3.4 GPa, or 33% of their mean size.", "strain_at_the_peak_percent": {"r2SCAN": 17.5, "PBEsol": 15.6, "RPBE": 17.5}, "how_the_path_ends": {"r2SCAN, PBEsol and RPBE": "The stress passes through a smooth peak."}, "earlier_instability": "Whether a distortion that the path forbids sets in earlier wasn't tested. In r²SCAN, in the pure host, no tested phonon or long wave is clearly unstable at a strain of 15.0%, where the stress is 98% of its highest.", "pure_host_peak_stress_on_the_same_k_points_GPa": {"r2SCAN": 14.6, "PBEsol": 13.6, "RPBE": 10.9}, "change_from_the_pure_host_percent": {"r2SCAN": -21.6, "PBEsol": -24.3, "RPBE": -23.9}, "agreement_on_the_change": "The methods agree on the sign. They span 2.7 percentage points, or 12% of their mean size.", "unstrained_crystal": {"space_group": "Imm2 (44)", "conventional_cell_to_which_the_indices_refer_as_a_mean_over_the_supercell": {"r2SCAN": {"a_ang": 5.748, "b_ang": 5.615, "c_ang": 5.615, "alpha": 88.8}, "PBEsol": {"a_ang": 5.724, "b_ang": 5.609, "c_ang": 5.609, "alpha": 88.91}, "RPBE": {"a_ang": 5.897, "b_ang": 5.76, "c_ang": 5.76, "alpha": 88.69}}, "volume_that_the_guest_adds_good_to_about_1_r2SCAN_ang3": -4.3, "structure_r2SCAN": {"cell_ang": [[0.0, 4.673, 6.522], [-3.929, -2.336, 6.609], [3.929, -2.336, 6.609]], "atoms_ang": ["Ge 0.002 0.011 2.784", "Ge 2.022 -1.184 3.359", "Ge 2.266 -1.237 5.818", "Ge -2.019 -1.184 3.359", "Ge -2.262 -1.237 5.818", "Ge 0.002 -2.275 6.562", "Ge 0.002 -2.334 9.015", "Ge 0.002 2.395 3.216", "Ge 0.002 2.037 5.613", "Ge 2.022 1.109 6.560", "Ge 1.924 1.185 9.018", "Ge -2.019 1.109 6.560", "Ge -1.920 1.185 9.018", "Ge 0.002 -0.036 9.893", "Ge 0.002 0.056 12.351", "O 0.002 0.427 -0.309"]}}, "path_r2SCAN": {"columns": ["strain_percent", "stress_GPa", "energy_meV_per_atom", "volume_change_percent", "strain_along_x_percent", "strain_along_y_percent", "the_Ge–Ge_bond_that_stretches_most_ang", "gap_eV"], "rows": ["0.0 | -0.01 | 0.0 | 0.0 | 0.0 | 0.0 | 2.461 | 0.53", "1.0 | 1.18 | 0.9 | 0.7 | -0.1 | -0.1 | 2.478 | 0.45", "2.5 | 2.82 | 5.1 | 1.8 | -0.3 | -0.4 | 2.503 | 0.3", "5.0 | 5.29 | 19.5 | 3.6 | -0.6 | -0.7 | 2.549 | 0.0", "7.5 | 7.48 | 41.8 | 5.6 | -0.8 | -1.0 | 2.601 | 0.07", "10.0 | 9.03 | 70.6 | 7.8 | -0.9 | -1.0 | 2.66 | 0.0", "12.5 | 10.2 | 104.0 | 9.7 | -1.2 | -1.3 | 2.723 | 0.0", "15.0 | 11.1 | 140.9 | 11.7 | -1.5 | -1.4 | 2.798 | 0.0", "17.5 | 11.4 | 179.7 | 13.8 | -1.6 | -1.5 | 2.894 | 0.0", "20.0 | 11.3 | 218.7 | 15.8 | -1.8 | -1.7 | 3.013 | 0.0", "22.5 | 10.3 | 255.8 | 18.3 | -1.7 | -1.7 | 3.225 | 0.0"]}, "path_PBEsol_strain_percent_and_stress_GPa": "0.0 0.01; 1.0 1.05; 2.5 2.57; 5.0 4.73; 7.5 6.56; 10.0 8.17; 12.5 9.3; 15.0 10.1; 15.6 10.3; 15.9 10.2; 16.2 10.3; 17.5 10.4", "path_RPBE_strain_percent_and_stress_GPa": "0.0 0.01; 1.0 0.86; 2.5 2.06; 5.0 3.96; 7.5 5.41; 10.0 6.55; 12.5 7.46; 15.0 8.15; 17.5 8.3; 20.0 8.01", "at_the_highest_stress_r2SCAN": {"space_group": "Cm (8)", "stresses_xx_yy_zz_yz_xz_xy_GPa_tension_positive": [0.0, 0.02, 11.4, 0.02, 0.0, 0.0], "bonds_in_the_cell_with_their_lengths_unstrained_and_here_ang": ["2 Ge–Ge: 2.46 to 2.89", "1 Ge–Ge: 2.45 to 2.85", "1 Ge–Ge: 2.46 to 2.81", "1 Ge–Ge: 2.42 to 2.66", "2 Ge–Ge: 2.47 to 2.69", "2 Ge–Ge: 2.42 to 2.50", "2 Ge–Ge: 2.47 to 2.55", "5 more sets", "1 Ge–Ge: 2.46 to 2.49", "2 Ge–O: 1.86 to 1.86", "3 Ge–Ge: 2.42 to 2.40"], "structure": {"cell_ang": [[0.0, 4.603, 7.644], [-3.864, -2.301, 7.775], [3.864, -2.301, 7.775]], "atoms_ang": ["Ge 0.002 -0.041 3.428", "Ge 2.012 -1.202 4.036", "Ge 2.202 -1.202 6.717", "Ge -2.009 -1.202 4.036", "Ge -2.199 -1.202 6.717", "Ge 0.002 -2.263 7.798", "Ge 0.002 -2.306 10.649", "Ge 0.002 2.317 3.853", "Ge 0.002 2.137 6.511", "Ge 1.959 1.135 7.703", "Ge 1.900 1.148 10.596", "Ge -1.956 1.135 7.703", "Ge -1.897 1.148 10.596", "Ge 0.002 -0.039 11.677", "Ge 0.002 0.051 14.484", "O 0.002 0.413 -0.609"]}}, "gaps_there_on_HSE06's_mesh_eV": {"HSE06": 0.0, "r2SCAN": 0.0}, "notes_on_the_results": {"doubts": ["HSE06's estimate is rough, since on its coarser k-mesh the same estimate of r²SCAN's own stress is 20% off.", "The guest's cell distorts with no load, and only one of that distortion's orientations to the load was followed."]}, "run_times": ["r²SCAN relaxation of the crystal, in VASP, 2 runs (2 atoms): 35 to 154 s each on 16 vCPUs (AMD EPYC).", "r²SCAN relaxations of the crystal with its guest, in VASP (16 atoms): 6,985 s on 32 vCPUs (AMD EPYC).", "r²SCAN relaxation of the crystal, in VASP, 2 runs (16 atoms): 5,038 to 9,084 s each on 32 vCPUs (Intel Xeon).", "r²SCAN relaxations along the path, in VASP, 11 runs (16 atoms): 1,605 to 11,561 s each on 32 vCPUs (AMD EPYC, Intel Xeon).", "r²SCAN relaxations along the path, in VASP, 3 runs (2 atoms): 599 to 1,359 s each on 16 vCPUs (AMD EPYC).", "r²SCAN phonons and stiffness of the unstrained crystal, in VASP (32 atoms): 3,230 s on 32 vCPUs (AMD EPYC).", "r²SCAN phonons and stiffness of the strained crystal, in VASP (32 atoms): 3,542 s on 32 vCPUs (AMD EPYC).", "r²SCAN single point at the peak, and a trial of moments, in VASP (16 atoms): 2,505 s on 32 vCPUs (AMD EPYC).", "HSE06 single point at the peak, in VASP (16 atoms): 2,635 s on 32 vCPUs (AMD EPYC).", "r²SCAN single point at the peak, in VASP (16 atoms): 113 s on 32 vCPUs (Intel Xeon).", "PBEsol relaxation of the crystal, in VASP (16 atoms): 4,080 s on 32 vCPUs (Intel Xeon).", "PBEsol relaxations along the path, in VASP, 11 runs (16 atoms): 1,111 to 8,664 s each on 32 vCPUs (AMD EPYC, Intel Xeon).", "PBEsol relaxation of the crystal, in VASP (2 atoms): 47 s on 16 vCPUs (AMD EPYC).", "PBEsol relaxations along the path, in VASP (2 atoms): 246 s on 16 vCPUs (AMD EPYC).", "RPBE relaxation of the crystal, in VASP (16 atoms): 2,113 s on 32 vCPUs (Intel Xeon).", "RPBE relaxations along the path, in VASP, 7 runs (16 atoms): 1,258 to 2,187 s each on 32 vCPUs (AMD EPYC, Intel Xeon).", "RPBE relaxation of the crystal, in VASP (2 atoms): 286 s on 16 vCPUs (AMD EPYC).", "RPBE relaxations along the path, in VASP (2 atoms): 267 s on 16 vCPUs (Intel Xeon)."]}